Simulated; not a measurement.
{"series": "Local modes of F_O–H_i in polar orthorhombic HfO₂, by charge", "what_changes": "the charge", "about": "These values are gathered from the members' own records, and the series may have further members that aren't given here. A pair of members is compared in the methods that have both. The methods disagree on it if two put it in opposite orders, each by more than any stated margin, and it's otherwise too close to tell if one is within that margin. Signs are counted likewise. A percentage is null where the mean size is within the margin. Agreement between methods doesn't show that they're right.", "quantities": [{"quantity": "the harmonic wavenumber of the highest local vibrational mode of the defect's light atoms and their neighbours, in cm⁻¹", "methods_and_checks": ["Plane-wave PAW DFT in VASP, by finite displacements, in cells of 64 to 224 sites. Each method relaxes the defect itself, on one fixed lattice. A mode counts as local only outside the host's phonon bands, so a defect with none may still vibrate faster than one whose mode lies in a gap between them. Another method's value is for the mode that is highest in r²SCAN, though it may not be that method's own highest. It's r²SCAN's value times their ratio, which may be from a smaller cell or fewer k-points. A small v is a vacancy. For modes of H, r²SCAN passed a check against 43 measured lines, mostly stretches, in Si, Ge, III–V and II–VI compounds and oxides. Taking the anharmonic fundamental where one is given, it was 3.3% off on average and 12% at worst, and its changes between defects in one host were 15% off, with the right sign in all 61 that were over 3%. Ten of those stretches have only a harmonic value, which was 5% too high on average. With the same anharmonic shifts, HSE06 was about 4% off (mostly too high), PBEsol 6% (mostly too low) and RPBE 3%."], "members": [{"member": "-2", "note": "In r²SCAN it lies 120% above the host's phonon bands. The light atom with the largest share is H (99%), which is nearest to Hf at 1.91 Å and Hf at 2.02 Å.", "r²SCAN": 1731.0, "HSE06": 1717.0, "PBEsol": 1687.0, "RPBE": 1724.0}, {"member": "0", "note": "In r²SCAN it lies 103% above the host's phonon bands. The light atom with the largest share is H (98%), which is nearest to Hf at 1.96 Å and F at 2.04 Å.", "r²SCAN": 1593.0, "HSE06": 1578.0, "PBEsol": 1554.0, "RPBE": 1601.0}], "agreement": {"margin": 10.0, "all methods": {"on_each_member's_sign": {"agree": 2, "disagree": 0}, "on_each_pair's_order": {"agree": 1, "disagree": 0}}, "HSE06 against r²SCAN": {"on_each_member's_sign": {"agree": 2, "disagree": 0}, "on_each_pair's_order": {"agree": 1, "disagree": 0}, "mean_difference": -14.5, "mean_absolute_difference_as_percent_of_the_mean_size": 0.9, "mean_absolute_difference_in_changes_between_members_as_percent_of_their_mean_size": 0.7}, "PBEsol against r²SCAN": {"on_each_member's_sign": {"agree": 2, "disagree": 0}, "on_each_pair's_order": {"agree": 1, "disagree": 0}, "mean_difference": -41.5, "mean_absolute_difference_as_percent_of_the_mean_size": 2.5, "mean_absolute_difference_in_changes_between_members_as_percent_of_their_mean_size": 3.6}, "RPBE against r²SCAN": {"on_each_member's_sign": {"agree": 2, "disagree": 0}, "on_each_pair's_order": {"agree": 1, "disagree": 0}, "mean_difference": 0.5, "mean_absolute_difference_as_percent_of_the_mean_size": 0.5, "mean_absolute_difference_in_changes_between_members_as_percent_of_their_mean_size": 10.9}}}]}